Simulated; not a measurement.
{"property": "cleavage with guests", "host": "Pt", "host_structure": "fcc", "plane": "(1 1 1)", "guest": "Si on Pt sites", "coverage": "3.72 per nm², which is 1 in 4 of the plane's own cells", "series": ["The cleavage of fcc Pt on (1 1 1), with guests on Pt sites, 1 in 4 cells", "The cleavage of fcc Pt on (1 1 1), with Si on Pt sites"], "definition": "The guests lie in an ordered sheet at the cut. The work of separation is the energy to part the crystal at a cut, per unit area, and so is the sum of the two new faces' energies. The rigid one moves the two sides apart with no atom relaxed, and the traction is its slope with the opening. The relaxed work's change for each guest is the guest's energy on the new face less that in the crystal, which is the segregation energy in Rice and Wang's theory of embrittlement. A negative one weakens the crystal. The number of guests is fixed, as in a fast fracture, and every cell is neutral. The relaxed work takes them from their lowest form in the crystal to their lowest on a face, and the rigid one parts the crystal as it has relaxed around them. The rigid values are those of one cut. The cut one layer further along, or one that leaves the guests on the other half, can be weaker. Other defects of the same atoms in the crystal, such as an interstitial guest beside a vacancy, weren't searched, and may be lower. The z axis is the plane's normal, so a slab's upper face is (1 1 1).", "method": "r²SCAN in VASP 6.6.1 (a patched build), on 28 sites that are 15.9 Å thick, in a cell of 5.57 × 5.57 Å at 60°, with about 12.5 Å of vacuum once they're apart. The learned potential PET-MAD ranked the plane's cuts, of which r²SCAN's lowest was taken, and searched the clean faces for a reconstruction in this cell. It then relaxed the guest from the faces' outermost Pt sites, and from each sort of Pt site in the crystal, in 22 relaxations. r²SCAN relaxed the lowest forms, and every value and structure here is DFT's. In the crystal the plane's lattice and the cell's lean were held, and its height relaxed on the coarser mesh, so the traction at no opening isn't quite zero. The guest was given no moment of its own in its relaxations. Proposed forms in which a layer peels off, or a whole dense plane of a clean face slides onto other sites, were left out, since in a metastable crystal they begin another phase. The slab's middle, with 4 of its atoms, was held as in the crystal. The rest was relaxed on 25 k-points, and the energy is on 64 k-points, with Methfessel–Paxton smearing of 0.16 eV and, where its faces differ, a dipole correction. A relaxation had that only if the slab has a gap and its two vacuum levels differ by over 1 eV. The closed cell has the same points in the plane, and its cut was opened by lengthening its third vector, with fewer points along that as it opens, which can move the curve's tail by up to 3% of the work. All values are from plane waves to 600 eV and the PAW datasets Pt_sv_GW and Si. Stresses were corrected for the basis's Pulay stress. The clean cells were run without spin. PBEsol, RPBE and r²SCAN+rVV10 repeated the key energies, and the traction at r²SCAN's peak, as single points on its structures, strained to their own lattices, but for r²SCAN+rVV10, which is on r²SCAN's. The other functionals had the starting moments of r²SCAN's magnetic states, and tried no others. Bader's charges are from critic2. Neighbours are listed out to 3.40 Å, or to 1.22 times the nearest one's distance if that is more, and gaps are those on the k-mesh. There is no spin–orbit coupling, zero-point motion or temperature.", "known_errors": "On the cases calculated so far, the main method missed its check against published measurements, most of them taken from abstracts or at second hand: against solutes' measured enthalpies of segregation to elements' surfaces, the sign was right in 63 of 69. The size was off by 85% (0.33 eV) at the median of 30, and typically 1.7 times the measured one, and the order was right in 87% of the pairs whose measurements differ by over 30%. In a few tests, a finer k-mesh, a thicker slab or single points in a second code, our DFT code, moved a guest's change in the relaxed work by about 0.01 eV, or under 1% of its cell's work. A harder search of 9 random cases moved none by over 0.01 eV. Those forms are included, but a face, or a guest on a site, may have a lower one too. The changes in the rigid work and the traction depend far more on the guest's form, and on how it lies to the cut: with N in AlN, two equally low forms give the first as 0.0 and −1.0 eV. ", "doubts": ["r²SCAN gives the unstrained Pt moments of up to 0.41 μB, which lower it by 3 meV an atom. It isn't a ferromagnet, so that was taken as the functional's error, and its own atoms were given no moments."], "change_in_the_relaxed_work_eV_per_guest": {"r2SCAN": -0.66, "PBEsol": -0.73, "RPBE": -0.56, "r2SCAN+rVV10": -0.77}, "agreement_on_that_change": "The methods agree on the sign. They span 0.21 eV, or 31% of their mean size.", "change_in_the_relaxed_work_percent": {"r2SCAN": -11.6, "PBEsol": -11.9, "RPBE": -12.6, "r2SCAN+rVV10": -10.9}, "change_in_the_rigid_work_eV_per_guest": {"r2SCAN": 0.25, "PBEsol": 0.19, "RPBE": 0.31, "r2SCAN+rVV10": 0.18}, "change_in_the_peak_traction_percent": {"r2SCAN": 4.0, "PBEsol": 0.3, "RPBE": 4.7, "r2SCAN+rVV10": 2.6}, "agreement_on_the_traction's_change": "A method is within 1.5 percentage points of zero, so the sign is unsure. The methods span 4.4 percentage points, or 152% of their mean size.", "relaxed_work_of_separation_J_per_m2": {"with_guests": {"r2SCAN": 3.01, "PBEsol": 3.28, "RPBE": 2.26, "r2SCAN+rVV10": 3.75}, "clean": {"r2SCAN": 3.41, "PBEsol": 3.72, "RPBE": 2.59, "r2SCAN+rVV10": 4.21}}, "peak_traction_GPa": {"with_guests": {"r2SCAN": 28.4, "PBEsol": 30.8, "RPBE": 24.6, "r2SCAN+rVV10": 30.6}, "clean": {"r2SCAN": 27.3, "PBEsol": 30.7, "RPBE": 23.5, "r2SCAN+rVV10": 29.9}}, "cut": {"bonds_broken_in_the_cell": "12 Pt–Pt of 2.79 Å", "outermost_atoms": "4 Pt on both faces", "gap_between_its_atomic_planes_ang": 2.27}, "perfect_crystal_r2SCAN": {"space_group": "Fm-3m (225)", "conventional_cell_to_which_the_indices_refer": {"a_ang": 3.94}, "atoms": [{"element": "Pt", "neighbours_ang": "12 Pt at 2.786", "bader_charge_e": 0.0}]}, "guest_in_the_crystal_r2SCAN": {"distance_from_the_cut's_middle_ang": 0.82, "neighbours_ang": "1 Pt at 2.367, 2 Pt at 2.500, 2 Pt at 2.514, 1 Pt at 2.531, 1 Pt at 2.557, 1 Pt at 3.080, 2 Pt at 3.107, 1 Pt at 3.127, 1 Pt at 3.213", "bader_charge_e": 1.6, "expansion_along_the_normal_ang": 0.06, "starts_on_the_coarser_mesh": [{"start": "one of the search's", "energy_eV": 0.13, "distance_from_the_cut's_middle_ang": 1.09, "neighbours_ang": "6 Pt at 2.702, 6 Pt at 2.786"}, {"start": "one of the search's", "ended": "as the one given"}], "structure": {"cell_ang": [[5.572, 0.0, 0.0], [2.786, 4.825, 0.0], [-2.786, -1.608, 15.98]], "atoms_ang": ["Pt 1.397 0.978 1.115", "Pt 2.814 1.685 3.395", "Pt 4.214 2.408 5.681", "Pt 5.611 3.135 7.964", "Pt 7.000 3.858 10.236", "Pt 8.331 4.724 12.443", "Pt 2.832 3.340 0.962", "Pt 4.209 4.091 3.369", "Pt 5.605 4.815 5.676", "Pt 7.002 5.548 7.945", "Pt 8.399 6.323 10.257", "Pt 9.782 6.857 13.117", "Pt 11.191 8.404 14.834", "Pt 4.208 0.943 1.177", "Pt 5.605 1.684 3.412", "Pt 7.003 2.402 5.681", "Pt 8.395 3.135 7.963", "Pt 9.784 3.908 10.220", "Pt 11.208 4.697 12.438", "Pt 12.398 5.822 14.754", "Pt 5.568 3.394 1.063", "Pt 7.007 4.073 3.393", "Pt 8.400 4.815 5.675", "Pt 9.789 5.552 7.969", "Pt 11.172 6.321 10.262", "Pt 12.552 7.198 12.484", "Pt 13.872 8.252 14.812", "Si 9.877 5.598 15.120"]}}, "guest_on_a_face_r2SCAN": {"face": "upper", "height_over_the_host's_outermost_atom_ang": -0.26, "neighbours_ang": "3 Pt at 2.389, 1 Pt at 2.595, 2 Pt at 2.628, 3 Pt at 3.208", "bader_charge_e": 1.5, "work_function_eV": {"upper_face": 5.46, "lower_face": 5.74}, "starts_on_the_coarser_mesh": [{"start": "one of the search's", "ended": "as the one given"}], "structure": {"cell_ang": [[5.572, 0.0, 0.0], [2.786, 4.825, 0.0], [0.0, 0.0, 26.1]], "atoms_ang": ["Pt 1.390 0.833 6.232", "Pt 2.782 1.623 8.549", "Pt 4.175 2.419 10.817", "Pt 5.572 3.217 13.074", "Pt 6.972 4.017 15.334", "Pt 8.392 4.797 17.648", "Pt 2.784 3.245 6.241", "Pt 4.174 4.038 8.549", "Pt 5.567 4.831 10.810", "Pt 6.965 5.629 13.074", "Pt 8.370 6.438 15.352", "Pt 9.734 7.226 17.650", "Pt 10.975 7.701 19.971", "Pt 4.177 0.834 6.240", "Pt 5.569 1.625 8.549", "Pt 6.962 2.418 10.810", "Pt 8.357 3.217 13.074", "Pt 9.748 4.017 15.349", "Pt 11.169 4.852 17.637", "Pt 12.965 5.665 19.975", "Pt 5.568 3.246 6.240", "Pt 6.961 4.037 8.548", "Pt 8.354 4.833 10.810", "Pt 9.750 5.629 13.074", "Pt 11.155 6.423 15.349", "Pt 12.552 7.236 17.656", "Pt 13.726 8.416 19.976", "Si 9.766 5.653 19.714"]}}, "clean_slab_r2SCAN": {"work_function_eV": 5.73, "largest_move_from_the_crystal's_sites_ang": 0.02}, "rigid_opening_with_guests_r2SCAN": {"columns": ["opening_ang", "energy_J_per_m2", "traction_GPa"], "rows": ["0 | 0.0 | 0.38", "0.25 | 0.373 | 24.4", "0.45 | 0.917 | 28.4", "0.65 | 1.47 | 26.2", "0.9 | 2.06 | 20.8", "1.4 | 2.836 | 10.8", "2.2 | 3.349 | 3.33", "apart | 3.568 | –"]}, "rigid_opening_clean_r2SCAN": {"columns": ["opening_ang", "energy_J_per_m2", "traction_GPa"], "rows": ["0 | 0.0 | 0.3", "0.25 | 0.335 | 23.3", "0.45 | 0.857 | 27.3", "0.65 | 1.392 | 25.3", "0.9 | 1.962 | 20.0", "1.4 | 2.712 | 10.5", "2.2 | 3.211 | 3.26", "apart | 3.417 | –"]}, "run_times": ["r²SCAN relaxation of the crystal, in VASP (1 atoms): 177 s on 16 vCPUs (AMD EPYC).", "a search of cuts and their faces on the learned potential PET-MAD (7 atoms): 94 s on 16 vCPUs (AMD EPYC).", "r²SCAN relaxation of a slab, in VASP (7 atoms): 648 s on 16 vCPUs (AMD EPYC).", "r²SCAN relaxation of a slab, from a shake, in VASP (7 atoms): 1,343 s on 16 vCPUs (AMD EPYC).", "a search of faces in a wider cell on the learned potential PET-MAD (28 atoms): 255 s on 16 vCPUs (AMD EPYC).", "r²SCAN relaxation of a slab, in VASP, 2 runs (28 atoms): 602 to 2,036 s each on 32 vCPUs (AMD EPYC, Intel Xeon).", "r²SCAN relaxation of a slab, from a shake, in VASP (28 atoms): 2,604 s on 32 vCPUs (AMD EPYC).", "a search of a guest's sites on the learned potential PET-MAD (28 atoms): 132 s on 16 vCPUs (AMD EPYC).", "r²SCAN single point of the closed cell, in VASP, 3 runs (28 atoms): 256 to 2,799 s each on 32 vCPUs (AMD EPYC, Intel Xeon).", "r²SCAN single point of a slab, in VASP, 4 runs (28 atoms): 685 to 4,616 s each on 32 vCPUs (AMD EPYC, Intel Xeon).", "r²SCAN single point of a partly opened cut, in VASP, 12 runs (28 atoms): 735 to 4,332 s each on 32 vCPUs (AMD EPYC, Intel Xeon).", "PBEsol relaxation of the crystal, in VASP (1 atoms): 25 s on 16 vCPUs (AMD EPYC).", "PBEsol single point of the closed cell, in VASP, 2 runs (28 atoms): 328 to 1,176 s each on 32 vCPUs (AMD EPYC, Intel Xeon).", "PBEsol single point of a slab, in VASP, 4 runs (28 atoms): 361 to 5,254 s each on 32 vCPUs (AMD EPYC, Intel Xeon).", "PBEsol single point of a partly opened cut, in VASP, 2 runs (28 atoms): 390 to 1,940 s each on 32 vCPUs (AMD EPYC).", "RPBE relaxation of the crystal, in VASP (1 atoms): 25 s on 16 vCPUs (AMD EPYC).", "RPBE single point of the closed cell, in VASP, 2 runs (28 atoms): 309 to 1,983 s each on 32 vCPUs (AMD EPYC).", "RPBE single point of a slab, in VASP, 4 runs (28 atoms): 527 to 4,843 s each on 32 vCPUs (AMD EPYC, Intel Xeon).", "RPBE single point of a partly opened cut, in VASP, 2 runs (28 atoms): 371 to 1,372 s each on 32 vCPUs (AMD EPYC, Intel Xeon).", "r²SCAN+rVV10 single point of the closed cell, in VASP, 2 runs (28 atoms): 476 to 3,908 s each on 32 vCPUs (AMD EPYC, Intel Xeon).", "r²SCAN+rVV10 single point of a slab, in VASP, 4 runs (28 atoms): 836 to 4,932 s each on 32 vCPUs (AMD EPYC, Intel Xeon).", "r²SCAN+rVV10 single point of a partly opened cut, in VASP, 2 runs (28 atoms): 682 to 3,659 s each on 32 vCPUs (AMD EPYC, Intel Xeon).", "r²SCAN relaxation of the crystal with its guest, in VASP, 2 runs (28 atoms): 1,117 to 4,382 s each on 32 vCPUs (AMD EPYC, Intel Xeon)."]}